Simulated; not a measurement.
{"property": "binding of a point defect to a dislocation", "host": "Au", "host_structure": "fcc", "dislocation": "1/2⟨110⟩ 60° dislocation", "burgers_vector": "1/2⟨110⟩, 2.89 Å long", "line": "⟨110⟩", "glide_plane": "{111}", "defect": "Si in place of Au", "series": ["Substitutes for Au, and its vacancy, at the 1/2⟨110⟩ 60° dislocation in Au, by defect", "Si in place of Au at the dislocations of Au, by dislocation", "Substitutional Si at the 1/2⟨110⟩ 60° dislocation in fcc elements, by host"], "definition": "The defect's energy in the perfect crystal less that at its best place found at the core, each over the same cell without it, so that a positive value means attraction. The defect is defined by the atoms added and removed, and may take any shape.", "cell": "A periodic cell of 630 atoms, 8.7 Å long along the line, has two straight dislocations of opposite sign. Each lies 22 Å from the nearest other, and the cell was strained to cancel its mean normal stresses across the line, which leaves shear stresses of up to 0.6 GPa. Like dislocations repeat every 44 Å on a glide plane, which makes a split or spread core narrower than a lone one. One dislocation takes the defect.", "method": "Plane-wave PAW DFT in our DFT code, at 0 K, with no vibrations or spin–orbit coupling. Every run has a cutoff of 330 eV (the middle of its fade, and below the program's default for many elements), with our DFT code's larger frozen core for Au, and Gaussian smearing of 0.25 eV. PBEsol relaxed the structures, at its own lattice. The values in r²SCAN and RPBE are single points on those, scaled to each one's own volume. Each supercell's energy follows our DFT code's search for lower electronic states, magnetic ones included. The reference is a perfect supercell of 243 atoms with the same length along the line. Forces are under 0.02 eV/Å, with the atoms over 12 Å across the line from the defect held, on a 1×1×2 k-mesh that is shifted by a quarter step. Half-shifted meshes of 2×2×7 and 3×3×7 in the two cells, run from the same moments with no new search, change PBEsol's binding by -0.06 eV, which is added to each method's value. They also decide between places within 0.08 eV.", "search": "At the core the learned potential PET-MAD made 41 relaxations, from unlike sites and from random leaps. DFT relaxed 5 structures: the lowest of those and some sites picked for their strain or bonding. The perfect crystal was searched likewise, with 1 in DFT.", "known_errors": "This kind of calculation narrowly missed its check against measurements. r²SCAN gave 9 of 13 bindings within a factor of 1.5 (median error 18%), while H in Al, N in Fe, O in Ta and Ag in Al were 36 to 70% too weak. Differences between like cases had 13 of 16 signs right, but a median error of 53%, where 50% was allowed. That covers only the hosts Al, Fe, Ni, Cu, Ag, Ta and W. In a test with embedded-atom potentials, this cell bound a vacancy 15% more strongly in Al and 26% more strongly in Cu than a cell over twice as wide. In 5 DFT repeats, a line at least half as long again changed the binding by 0.015 eV (3%) on average. In 11 random cases, a search twice as wide and from another seed changed none by over 0.03 eV (3%). On nine bindings in Al, Cu, Mo and W, eight of them in smaller cells, r²SCAN in VASP differed by 0.012 eV (2%) on average, and by at most 0.035 eV (9%). On 27 in Al, Nb and Ta it differed by 0.029 eV (4%) on average, and most for Fe, whose moments differed too: by 0.12 eV (14%) in Ta, and by 0.23 eV in Nb, where our DFT code found no binding. In 58 tests of r²SCAN, PBEsol and RPBE on small cells, these settings gave forces within 0.5% of those at 600 eV with the default cores.", "doubts": ["Some of these results are doubtful; see the notes after them."], "binding_energy_eV": {"PBEsol": 0.31, "r²SCAN": 0.32, "RPBE": 0.24}, "agreement": "All find attraction. They span 0.08 eV, or 28% of their mean size.", "by_place": {"about": "PBEsol's binding at each unlike place that it relaxed, on the relaxations' mesh, plus the finer meshes' change of the best place's binding. So the other rows can be 0.1 eV off.", "columns": ["x from the core's middle (Å)", "y", "the clean site's volume (% over the crystal's)", "nearest atoms", "binding (eV)"], "rows": [[-3.4, -0.2, -1.3, "11 Au at 2.62–3.13 Å", 0.31], [6.0, -0.1, 0.0, "10 Au at 2.58–3.12 Å", 0.34], [-5.8, -0.2, -1.2, "11 Au at 2.63–3.13 Å", 0.29], [-2.9, 2.4, 4.7, "7 Au at 2.45–2.79 Å", 0.18], [-15.5, 0.2, -0.1, "12 Au at 2.70–3.05 Å", 0.03, "between the dislocations"]]}, "structures_in_PBEsol": {"about": "Of the main states. Atoms are given in Å from the guest, with z along the line, and at the core y normal to {111}. The crystal's nearest neighbours are 2.89 Å apart. A Löwdin charge depends on its basis, and suits only a comparison of the two places.", "clean_core": {"atoms_unlike_the_crystal's_by_common_neighbour_analysis_in_2.89_ang_of_line": {"hcp": 7, "other": 5}}, "at_the_core": {"ang_from_the_core's_middle": 3.4, "side": "the extra half-plane's (compressed)", "clean_site's_Voronoi_volume_percent_over_the_crystal's": -1.3, "nearest_atoms": "11 Au at 2.62–3.13 Å", "ang_off_its_site": 0.16, "host_atoms_that_moved_over_0.3_bonds": 0, "Lowdin_charge_e": -0.7, "moment_added_to_the_cell_muB": 0.0, "atoms": ["Si 0.00 0.00 0.00", "Au 0.16 2.17 -1.46", "Au 0.16 2.24 1.38", "Au 2.29 -0.07 1.31", "Au -2.22 -0.07 -1.43", "Au -2.31 -0.09 1.36", "Au 2.23 -0.09 -1.49", "Au -0.01 -0.15 2.81", "Au 0.71 -2.47 1.21", "Au -0.01 -0.18 -3.02", "Au -1.70 -2.53 -0.15", "Au 0.73 -2.57 -1.63", "Au -2.56 2.36 0.00", "Au 2.88 2.33 -0.08", "Au 3.15 -2.52 -0.23", "Au -1.70 -2.55 2.74", "Au -1.70 -2.55 -3.03"]}, "in_the_perfect_crystal": {"nearest_atoms": "12 Au at 2.84–2.87 Å", "ang_off_its_site": 0.01, "host_atoms_that_moved_over_0.3_bonds": 0, "Lowdin_charge_e": -0.7, "moment_added_to_the_cell_muB": 0.0, "atoms": ["Si 0.00 0.00 0.00", "Au -0.82 2.32 1.42", "Au -1.64 -2.33 0.00", "Au -2.46 0.00 -1.43", "Au 1.65 2.32 0.00", "Au 0.83 -2.32 -1.43", "Au -2.46 0.00 1.43", "Au -0.82 2.33 -1.43", "Au 2.48 0.00 1.42", "Au 0.83 -2.33 1.43", "Au 0.01 -0.01 2.86", "Au 0.01 0.00 -2.86", "Au 2.48 0.00 -1.44", "Au -3.34 2.36 0.00", "Au -1.66 -2.36 -2.89", "Au 1.68 2.36 2.89", "Au -1.66 -2.37 2.90", "Au 1.68 2.36 -2.90", "Au 3.35 -2.36 0.00"]}}, "notes_on_the_results": {"doubts": ["The other methods borrow the main one's correction for the k-mesh. For this guest their difference from it changes between perfect supercells, so their bindings may be a tenth or more off."]}, "run_times": ["PBEsol relaxation of the host alone in the dipole's cell, with a search for lower electronic states, in our DFT code (630 atoms): 240 s on one H200.", "a search of a defect's sites and shapes, with the learned potential PET-MAD, 2 runs (243 to 630 atoms): 146 to 214 s each on 16 vCPUs (AMD EPYC, Intel Xeon).", "PBEsol relaxation of the defect in the dipole's cell, with a search for lower electronic states, in our DFT code, 5 runs (630 atoms): 158 to 195 s each on one H100.", "PBEsol single point of the host alone in the dipole's cell, on a finer mesh, in our DFT code (630 atoms): 78 s on one H200.", "PBEsol single point of the defect in the dipole's cell, on a finer mesh, in our DFT code, 3 runs (630 atoms): 155 to 178 s each on one H100.", "r²SCAN single point of the defect in the dipole's cell, with a search for lower electronic states, in our DFT code (630 atoms): 219 s on one H100.", "r²SCAN single point of the host alone in the dipole's cell, with a search for lower electronic states, in our DFT code (630 atoms): 214 s on one H100.", "RPBE single point of the defect in the dipole's cell, with a search for lower electronic states, in our DFT code (630 atoms): 132 s on one H100.", "RPBE single point of the host alone in the dipole's cell, with a search for lower electronic states, in our DFT code (630 atoms): 135 s on one H100.", "PBEsol relaxation of the host alone in the perfect supercell, with a search for lower electronic states, in our DFT code (243 atoms): 644 s on 16 vCPUs (AMD EPYC).", "PBEsol relaxation of the defect in the perfect supercell, with a search for lower electronic states, in our DFT code (243 atoms): 25 s on one H100.", "PBEsol single point of the host alone in the perfect supercell, on a finer mesh, in our DFT code (243 atoms): 26 s on one H100.", "PBEsol single point of the defect in the perfect supercell, on a finer mesh, in our DFT code (243 atoms): 26 s on one H100.", "r²SCAN single point of the defect in the perfect supercell, with a search for lower electronic states, in our DFT code (243 atoms): 32 s on one H100.", "r²SCAN single point of the host alone in the perfect supercell, with a search for lower electronic states, in our DFT code (243 atoms): 846 s on 16 vCPUs (AMD EPYC).", "RPBE single point of the defect in the perfect supercell, with a search for lower electronic states, in our DFT code (243 atoms): 22 s on one H100.", "RPBE single point of the host alone in the perfect supercell, with a search for lower electronic states, in our DFT code (243 atoms): 603 s on 16 vCPUs (AMD EPYC)."]}